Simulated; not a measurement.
{"reaction": "GeCl3CH3 + Al(CH3)3 → GeCl2(CH3)2 + Al(CH3)2Cl", "what": "Exchange of ligands in the gas: Cl on Ge changes places with CH3 on the Al of Al(CH3)3.", "about": "One reaction of two uncharged molecules in the gas. The first is a precursor for atomic layer or chemical vapour deposition, a fragment of one or the product of its earlier exchanges, and the other a co-reactant, etchant, by-product or radical that it may meet. Such reactions run where doses overlap, and are only analogues of those on a surface. The reaction was listed by rule, so the same pair may react faster in another way, and its molecules may never have been made. Each is taken as a monomer, though some, such as BH3 and many of Al's, dimerise. Formulas show which atoms are joined, and no multiple bonds.", "method": {"program": "PySCF 2.15.1, in Gaussian basis sets with density fitting. Elements beyond Kr have scalar-relativistic core potentials, and lighter ones no relativity.", "search": "The learned potential OrbMol-v2 searched each molecule's shapes, conformers and spins. It sought the path from random guesses with the bonds half made, and by drawing the free molecules together, and followed each saddle down on both sides. Isomers of one complex are taken to interconvert freely.", "structures": "The lowest few forms of each molecule and the lowest path's saddles were relaxed in ωB97X-D3(BJ), in def2-TZVP with def2-SVP on C and H. So were that path's intermediates, and the reactants' complex and the deepest one where the potential binds them by over 34 kJ/mol, in one whole spin. That functional also gave the harmonic vibrations (by finite differences), the dipoles, the Mayer bond orders and the Hirshfeld charges, whose free atoms are spherical, spin-restricted Hartree–Fock ones.", "energies": "Single points on those structures in def2-TZVPD, with no counterpoise correction. ωB97M-V is the main method, and each molecule has the spin that is lowest in it. Open shells are unrestricted, and so is a singlet saddle, pair's complex or molecule with a partly filled d shell, where ωB97X-D3(BJ) finds that lower. Those states were tested for stability only in that functional, from which the others start. The d⁰ molecules of Cr, Ru and Os were tested too, unless a doubt says otherwise, but are taken as open shells only where all four functionals prefer that by 8 kJ/mol or more, since exact exchange favours it. Other singlet molecules are restricted and untested. r²SCAN has no exact exchange, and usually puts barriers too low. Spin–orbit coupling is left out, but for the levels of free O, OH and halogen atoms, which are from separate first-order PBE0 runs in our DFT code.", "CCSD(T)": "On restricted Hartree–Fock orbitals with a frozen core, in def2-TZVPP, plus MP2's change on going to def2-QZVPP. It isn't extrapolated to a complete basis. Transition metals' outer s and p shells, and the d shells of Ga to Br and In to I, are correlated in these valence bases with no counterpoise correction, which overbinds their saddles and complexes (by up to 26 kJ/mol, or 39%, in a few tests in MP2).", "thermal_terms": "Ideal gases at 1 bar, of rigid rotors with unscaled harmonic vibrations, each in one conformer. The entropy of modes under about 100 cm⁻¹ is damped by Grimme's formula. All the methods share these terms.", "rates": "Transition-state theory from the free reactants over each saddle, with Eckart's tunnelling. That is in series with their meeting, as hard spheres 5 Å across, and with the products' parting, by detailed balance with such a meeting (or for a single product, with its falling apart at kT/h). They're forward rates, in the limit of high pressure, with any complex in a steady state. An error of 10 kJ/mol changes one eightfold at 300 °C. The shared entropies' error can be tenfold too, and isn't in the spread."}, "known_errors": ["Against measurements on small molecules, ωB97M-V missed three of our five marks. Its reaction enthalpies are off by 7 kJ/mol on average (8%) in 27 cases with no transition metal, which passed, and by 20 (24%) in 14 with one, which missed. Its 16 rates of abstraction are off threefold on average, which passed. Its 12 other rates are off twentyfold, and their changes between like cases by 106%, which missed. The worst are its only two of transition metals: Ti(NMe2)4 with NH3 is ten million times too slow, for no known reason, and Fe(CO)4 with H2, which changes spin, 20,000 times too fast. Its 20 activation energies are off by 7 kJ/mol (42%), which missed. In that order CCSD(T), which lacks that Ti case, is off by 6%, 16%, elevenfold, eightfold and 21%. Four more cases have no calculated rate. Nearly all the rates are of silanes and germanes, and none is of Mo, W, Ru, Rh or Ir, nor of an exchange between centres, a silylation, an addition to an oxo or a transfer of O.", "In 47 random cases with a rate, most of them small, a separate search from other random starts gave one over ten times higher in 1 (2%), by 300,000 times, and over ten times lower in 2.", "DFT refines only the potential's lowest saddle for a stage, unless that fails. "], "molecules": {"GeCl3CH3": {"spin": "singlet", "reacting_bonds": ["Ge–Cl 2.13 Å, order 1.07"], "charges_e": ["Ge +0.43"], "dipole_D": 2.72, "symmetry_number": 3}, "Al(CH3)3": {"spin": "singlet", "reacting_bonds": ["Al–C 1.96 Å, order 1.05"], "dipole_D": 0.01, "symmetry_number": 6}, "GeCl2(CH3)2": {"spin": "singlet", "reacting_bonds": ["Ge–C 1.93 Å, order 1.08"], "charges_e": ["Ge +0.43"], "dipole_D": 3.23, "symmetry_number": 2}, "Al(CH3)2Cl": {"spin": "singlet", "reacting_bonds": ["Al–Cl 2.11 Å, order 1.14"], "charges_e": ["Al +0.58"], "dipole_D": 2.18, "symmetry_number": 2}}, "reaction_enthalpy_at_298_K_kJ_mol": {"ωB97M-V": -103.0, "PW6B95-D3(BJ)": -101.6, "PBE0-D3(BJ)": -102.0, "r²SCAN-D4": -102.8, "CCSD(T)": -107.4, "range": "5.8 kJ/mol, 6% of their mean size", "signs": "agree"}, "of_which_zero_point_kJ_mol": 5.1, "reaction_entropy_at_298_K_J_mol_K": 6.7, "ωB97M-V_reaction_free_energy_at_1_bar_kJ_mol": {"100 °C": -105.7, "200 °C": -106.7, "300 °C": -107.7, "400 °C": -108.7}, "paths": [{"whole_spin": "singlet", "tries": 128, "path": "The lowest found. A lower one may exist.", "stages": [{"saddle_between": "the reactants' complex and the products' complex, by descents on the potential, whose saddle is like this one", "imaginary_mode_cm-1": "117i", "enthalpy_over_the_free_reactants_at_298_K_kJ_mol": {"ωB97M-V": 50.9, "PW6B95-D3(BJ)": 44.6, "PBE0-D3(BJ)": 44.0, "r²SCAN-D4": 43.8, "range": "7.1 kJ/mol, 15% of their mean size", "signs": "agree"}, "of_which_zero_point_kJ_mol": 9.0, "entropy_at_298_K_J_mol_K": -192.6, "parting": ["Ge–Cl 2.33 Å, order 0.62", "Al–C 2.10 Å, order 0.61"], "forming": ["Ge–C 2.32 Å, order 0.53", "Al–Cl 2.29 Å, order 0.61"], "charge_on_the_first_reactants_atoms_e": 0.01, "structure_Å": "C 0.00 0.00 0.00; H -0.41 -0.21 -1.00; H -0.77 -0.19 0.76; H 0.87 -0.63 0.19; Ge 0.55 1.85 0.13; Cl 2.57 1.61 0.98; Cl -0.10 3.14 1.74; Cl 1.59 2.52 -1.84; Al -0.30 3.80 -1.93; C 0.09 5.45 -0.98; H 0.59 6.17 -1.66; H -0.83 5.94 -0.62; H 0.75 5.31 -0.11; C -1.00 3.72 -3.74; H -1.05 2.69 -4.13; H -0.36 4.30 -4.43; H -2.01 4.15 -3.81; C -1.46 2.42 -0.87; H -1.83 1.95 0.05; H -2.11 3.32 -0.90; H -1.75 1.76 -1.71"}], "lowest_complexes_found": [{"what": "the products' complex", "enthalpy_over_the_free_reactants_at_298_K_kJ_mol": {"ωB97M-V": -156.0, "PW6B95-D3(BJ)": -156.0, "PBE0-D3(BJ)": -155.7, "r²SCAN-D4": -154.0, "range": "2.0 kJ/mol, 1% of their mean size", "signs": "agree"}, "entropy_at_298_K_J_mol_K": -163.5, "parting": ["Ge–Cl 3.53 Å, order 0.06", "Al–C 3.95 Å, order 0.00"], "forming": ["Ge–C 1.92 Å, order 1.11", "Al–Cl 2.16 Å, order 0.96"], "other_bonds_between_the_two": ["Cl–Al 2.47 Å, order 0.41"], "charge_on_the_first_reactants_atoms_e": -0.01}, {"what": "the reactants' complex", "enthalpy_over_the_free_reactants_at_298_K_kJ_mol": {"ωB97M-V": -27.8, "PW6B95-D3(BJ)": -29.5, "PBE0-D3(BJ)": -28.1, "r²SCAN-D4": -26.6, "range": "2.9 kJ/mol, 10% of their mean size", "signs": "agree"}, "entropy_at_298_K_J_mol_K": -153.6, "parting": ["Ge–Cl 2.16 Å, order 0.91", "Al–C 1.97 Å, order 1.05"], "forming": ["Ge–C 3.80 Å, order 0.00", "Al–Cl 2.63 Å, order 0.26"], "charge_on_the_first_reactants_atoms_e": 0.23}]}], "rates": {"°C": [100, 200, 300, 400], "log10_rate_constant_cm3_per_molecule_and_s": {"ωB97M-V": [-23.6, -21.9, -20.7, -19.9], "PW6B95-D3(BJ)": [-22.7, -21.2, -20.2, -19.4], "PBE0-D3(BJ)": [-22.6, -21.1, -20.1, -19.4], "r²SCAN-D4": [-22.6, -21.1, -20.1, -19.4], "range": [1.0, 0.8, 0.6, 0.5]}, "ωB97M-V_log10_chance_per_collision": [-14.1, -12.4, -11.3, -10.5], "ωB97M-V_limited_at_300_°C_by": "a saddle", "ωB97M-V_tunnelling_factor_at_the_highest_saddle": [1.0, 1.0, 1.0, 1.0]}, "run_times": ["search over shapes, conformers and spins, with the learned potential OrbMol-v2, 4 runs (8 to 13 atoms): 16 to 28 s each on 4 vCPUs (AMD EPYC).", "ωB97X-D3(BJ) relaxations and vibrations, and single points in four functionals, in PySCF, 2 runs (8 to 11 atoms): 239 to 275 s each on 8 vCPUs (AMD EPYC).", "ωB97X-D3(BJ) relaxations and vibrations, and single points in four functionals, in PySCF, 2 runs (10 to 13 atoms): 141 to 320 s each on 4 vCPUs (AMD EPYC).", "search for a reaction's path, with the learned potential OrbMol-v2, 2 runs (21 atoms): 585 to 647 s each on 16 vCPUs (AMD EPYC).", "ωB97X-D3(BJ) saddle search and vibrations, and single points in four functionals, in PySCF (21 atoms): 1,476 s on 16 vCPUs (AMD EPYC).", "ωB97X-D3(BJ) relaxation of a complex, its vibrations, and single points in four functionals, in PySCF, 2 runs (21 atoms): 1,630 to 1,687 s each on 16 vCPUs (AMD EPYC).", "CCSD(T) in a triple-zeta basis, and MP2 in that and a quadruple-zeta one, in PySCF, 3 runs (8 to 13 atoms): 167 to 588 s each on 8 vCPUs (AMD EPYC).", "CCSD(T) in a triple-zeta basis, and MP2 in that and a quadruple-zeta one, in PySCF (11 atoms): 703 s on 16 vCPUs (Intel Xeon)."]}